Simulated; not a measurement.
{"series": "Paramagnetic pairs with Y on a site of Zr in monoclinic ZrO₂, at the charge +1", "what_changes": "its partner (a small v is a vacancy)", "about": "These values are gathered from the members' own records, and the series may have further members that aren't given here. A pair of members is compared in the methods that have both. The methods disagree on it if two put it in opposite orders, each by more than any stated margin, and it's otherwise too close to tell if one is within that margin. Signs are counted likewise. A percentage is null where the mean size is within the margin. Agreement between methods doesn't show that they're right.", "quantities": [{"quantity": "the principal hyperfine coupling of ¹⁷O, for the shell and along the axis where it's largest in HSE06, in MHz", "methods_and_checks": ["These are calculated by DFT in VASP, in HSE06, a dielectric-dependent PBE0, r²SCAN and PBEsol, all at HSE06's static structure, with no spin–orbit coupling. Even in the hybrids, a small isotropic part can be off by tens of per cent or more for that reason, as each record's tests on radicals show. Each cell has one k-point. For the same spin density a coupling goes as 1/S. Against measured couplings, HSE06's median error in size was 7% for nuclei other than transition-metal guests' own, which passed our check, and 39% for those, which missed it: d³ and d⁵ ions were too small, and the d⁷ and d⁸ ions of Co, Ni and Cu too large."], "members": [{"member": "Cl_O, S = 1/2", "note": "on site 2 of O's 2 kinds (3 Zr at a mean 2.09 Å in the crystal); a small coupling of Zr is rough; never the lowest charge", "HSE06": -287.0, "DD-PBE0": -277.0, "r²SCAN": -310.0, "PBEsol": -198.0}, {"member": "F_O, S = 1/2", "note": "on site 2 of O's 2 kinds (3 Zr at a mean 2.09 Å in the crystal); a small coupling of Zr is rough", "HSE06": -282.0, "DD-PBE0": -270.0, "r²SCAN": -283.0, "PBEsol": -160.0}, {"member": "H_i, S = 1/2", "note": "a small coupling of Zr is rough; perhaps not the lowest state", "HSE06": -222.0, "DD-PBE0": -213.0, "r²SCAN": -229.0, "PBEsol": -159.0}, {"member": "Hf_Zr, S = 1", "note": "a small coupling of Zr is rough", "HSE06": -144.0, "DD-PBE0": -138.0, "r²SCAN": -148.0, "PBEsol": -88.7}, {"member": "N_O, S = 1/2", "note": "on site 2 of O's 2 kinds (3 Zr at a mean 2.09 Å in the crystal); a small coupling of Zr is rough", "HSE06": -59.9, "DD-PBE0": -59.2, "r²SCAN": -69.9, "PBEsol": -54.7}, {"member": "Nb_Zr, S = 1/2", "note": "a small coupling of Zr is rough", "HSE06": -287.0, "DD-PBE0": -275.0, "r²SCAN": -287.0, "PBEsol": -161.0}, {"member": "Ta_Zr, S = 1/2", "note": "a small coupling of Zr is rough", "HSE06": -287.0, "DD-PBE0": -275.0, "r²SCAN": -286.0, "PBEsol": -161.0}], "agreement": {"margin": 1.0, "all methods": {"on_each_member's_sign": {"agree": 7, "disagree": 0}, "on_each_pair's_order": {"agree": 15, "disagree": 0, "too_close_to_tell": 6}}, "DD-PBE0 against HSE06": {"on_each_member's_sign": {"agree": 7, "disagree": 0}, "on_each_pair's_order": {"agree": 18, "disagree": 0, "too_close_to_tell": 3}, "mean_difference": 8.81, "mean_absolute_difference_as_percent_of_the_mean_size": 3.9, "mean_absolute_difference_in_changes_between_members_as_percent_of_their_mean_size": 4.7}, "r²SCAN against HSE06": {"on_each_member's_sign": {"agree": 7, "disagree": 0}, "on_each_pair's_order": {"agree": 18, "disagree": 0, "too_close_to_tell": 3}, "mean_difference": -6.29, "mean_absolute_difference_as_percent_of_the_mean_size": 2.9, "mean_absolute_difference_in_changes_between_members_as_percent_of_their_mean_size": 9.5}, "PBEsol against HSE06": {"on_each_member's_sign": {"agree": 7, "disagree": 0}, "on_each_pair's_order": {"agree": 15, "disagree": 0, "too_close_to_tell": 6}, "mean_difference": 83.8, "mean_absolute_difference_as_percent_of_the_mean_size": 37.4, "mean_absolute_difference_in_changes_between_members_as_percent_of_their_mean_size": 54.5}}}, {"quantity": "the principal hyperfine coupling of ⁹¹Zr, for the shell and along the axis where it's largest in HSE06, in MHz", "methods_and_checks": ["These are calculated by DFT in VASP, in HSE06, a dielectric-dependent PBE0, r²SCAN and PBEsol, all at HSE06's static structure, with no spin–orbit coupling. Even in the hybrids, a small isotropic part can be off by tens of per cent or more for that reason, as each record's tests on radicals show. Each cell has one k-point. For the same spin density a coupling goes as 1/S. Against measured couplings, HSE06's median error in size was 7% for nuclei other than transition-metal guests' own, which passed our check, and 39% for those, which missed it: d³ and d⁵ ions were too small, and the d⁷ and d⁸ ions of Co, Ni and Cu too large."], "members": [{"member": "Cl_O, S = 1/2", "note": "on site 2 of O's 2 kinds (3 Zr at a mean 2.09 Å in the crystal); a small coupling of Zr is rough; never the lowest charge", "HSE06": -16.7, "DD-PBE0": -16.1, "r²SCAN": -15.8, "PBEsol": -12.6}, {"member": "F_O, S = 1/2", "note": "on site 2 of O's 2 kinds (3 Zr at a mean 2.09 Å in the crystal); a small coupling of Zr is rough", "HSE06": 12.2, "DD-PBE0": 11.2, "r²SCAN": 11.2, "PBEsol": 8.51}, {"member": "H_i, S = 1/2", "note": "a small coupling of Zr is rough; perhaps not the lowest state", "HSE06": 14.0, "DD-PBE0": 12.7, "r²SCAN": 12.7, "PBEsol": 10.3}, {"member": "Hf_Zr, S = 1", "note": "a small coupling of Zr is rough", "HSE06": 12.6, "DD-PBE0": 12.4, "r²SCAN": 11.5, "PBEsol": 9.49}, {"member": "N_O, S = 1/2", "note": "on site 2 of O's 2 kinds (3 Zr at a mean 2.09 Å in the crystal); a small coupling of Zr is rough", "HSE06": -22.0, "DD-PBE0": -22.6, "r²SCAN": -21.8, "PBEsol": -25.3}, {"member": "Nb_Zr, S = 1/2", "note": "a small coupling of Zr is rough", "HSE06": 11.9, "DD-PBE0": 11.2, "r²SCAN": 10.1, "PBEsol": 7.59}, {"member": "Ta_Zr, S = 1/2", "note": "a small coupling of Zr is rough", "HSE06": 12.8, "DD-PBE0": 11.1, "r²SCAN": 11.2, "PBEsol": 7.57}], "agreement": {"margin": 1.0, "all methods": {"on_each_member's_sign": {"agree": 7, "disagree": 0}, "on_each_pair's_order": {"agree": 14, "disagree": 0, "too_close_to_tell": 7}}, "DD-PBE0 against HSE06": {"on_each_member's_sign": {"agree": 7, "disagree": 0}, "on_each_pair's_order": {"agree": 14, "disagree": 0, "too_close_to_tell": 7}, "mean_difference": -0.7, "mean_absolute_difference_as_percent_of_the_mean_size": 6.0, "mean_absolute_difference_in_changes_between_members_as_percent_of_their_mean_size": 5.7}, "r²SCAN against HSE06": {"on_each_member's_sign": {"agree": 7, "disagree": 0}, "on_each_pair's_order": {"agree": 15, "disagree": 0, "too_close_to_tell": 6}, "mean_difference": -0.814, "mean_absolute_difference_as_percent_of_the_mean_size": 7.7, "mean_absolute_difference_in_changes_between_members_as_percent_of_their_mean_size": 7.2}, "PBEsol against HSE06": {"on_each_member's_sign": {"agree": 7, "disagree": 0}, "on_each_pair's_order": {"agree": 14, "disagree": 0, "too_close_to_tell": 7}, "mean_difference": -2.75, "mean_absolute_difference_as_percent_of_the_mean_size": 26.8, "mean_absolute_difference_in_changes_between_members_as_percent_of_their_mean_size": 18.4}}}]}